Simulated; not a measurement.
{"series": "The structure and bands of amorphous In–Si oxides", "what_changes": "Si's share of the cations, with the O that keeps every cation fully oxidised, and the cells' size and rate of cooling where the members' names differ in them. Size alone can do as much as a cation, since In-rich cells of 60 metal atoms quenched 2 to 3% denser than those of 72. Films of In, Ga and Zn alone, but for In₂O₃ in its smaller cells, were quenched by another version of the learned potential", "about": "These values are gathered from the members' own records, and the series may have further members that aren't given here. A pair of members is compared in the methods that have both. The methods disagree on it if two put it in opposite orders, each by more than any stated margin, and it's otherwise too close to tell if one is within that margin. Signs are counted likewise. A percentage is null where the mean size is within the margin. Agreement between methods doesn't show that they're right.", "quantities": [{"quantity": "gap, in eV", "methods_and_checks": ["Plane-wave PAW calculations in the DFT code, on periodic amorphous cells of 52 to 72 metal atoms, which a learned potential quenched and r²SCAN relaxed. The other methods are single points there, and the nuclei are at rest. DD-PBE0 has 1/ε∞ of exact exchange, and HISS is a double range-separated hybrid. DD-RSH-CAM has Thomas and Fermi's range here, counting any filled outer d shells, which isn't fitted to ε(q) as the published method's is. Each value is from six cells, which the methods share, so they can agree on a difference that is only the cells' scatter. Cells that began to crystallise, or that formed an O–O or metal–metal bond, were dropped, and r²SCAN aged the rest by keeping the lower forms that passing defects set off. Real films are sputtered or grown, and not quenched. The gap is from the highest filled level to the lowest empty one. The former is a localised tail state, so it isn't a Tauc gap. Before any ageing, eight cells of InGaZnO₄ that were three times as large had mean gaps at Γ 11 ± 4% narrower in r²SCAN and 7 ± 2% in HSE06 than eight of 168 atoms (with standard errors). So the gap isn't converged in size, probably since a larger cell holds a deeper tail state. Measured amorphous oxides with Sn, Si or Mg were compared with the nearest of our films, or with a mean of two. Films with W, Al, Hf or any other added cation weren't checked, nor were any masses, edges or permittivities. Four densities, of In–Si and In–Sn oxides, were 7.2% off in r²SCAN (root mean square), and their changes by 60% of the measured ones, which misses our bars of 5 and 50%. In–Si's three were 5 to 9% too high and In–Sn's 4% too low, but they were measured in different ways. With no bar set, ours were 16 and 21% denser than an ALD Sn–Zn oxide and SnO₂ from solution. The peaks of nine In–O, Sn–O and Zn–O bond lengths were 0.8% off (root mean square), within our bar of 2%. Against six measured gaps of oxides with Sn or Mg, HSE06's were 17 to 45% too narrow (31% on average), which misses our bar of 15%, r²SCAN's 63% and TASK's 36%, while DD-RSH-CAM's were on average 18% too wide. HISS's and DD-PBE0's were 12 and 15% off, either way (root mean squares). No method gave the changes from film to film better than guessing none, though the papers' ways of reading a gap differ by about as much as their films do. A measured gap is an extrapolated onset, which leaves out the tail states that set these."], "members": [{"member": "In₂O₃, in cells of 150 atoms, cooled at 30 K/ps", "note": "r²SCAN's standard error over 6 cells is 0.04. The two DD hybrids take 1/ε∞ = 0.238. Its cells' Bragg strength, a measure of order that is about 1 in a crystal, and lower in a glass's larger cells, is 0.27.", "r²SCAN": 0.93, "TASK": 1.8, "HSE06": 1.87, "HISS": 2.8, "DD-PBE0": 2.44, "DD-RSH-CAM": 3.13}, {"member": "In:Si = 14:1, in cells of 152 atoms, cooled at 30 K/ps", "note": "r²SCAN's standard error over 6 cells is 0.05. The two DD hybrids take 1/ε∞ = 0.252. Its cells' Bragg strength, a measure of order that is about 1 in a crystal, and lower in a glass's larger cells, is 0.21.", "r²SCAN": 1.12, "TASK": 2.03, "HSE06": 2.09, "HISS": 3.05, "DD-PBE0": 2.8, "DD-RSH-CAM": 3.52}, {"member": "In:Si = 5:1, in cells of 155 atoms, cooled at 30 K/ps", "note": "r²SCAN's standard error over 6 cells is 0.05. The two DD hybrids take 1/ε∞ = 0.274. Its cells' Bragg strength, a measure of order that is about 1 in a crystal, and lower in a glass's larger cells, is 0.19.", "r²SCAN": 1.38, "TASK": 2.32, "HSE06": 2.38, "HISS": 3.33, "DD-PBE0": 3.31, "DD-RSH-CAM": 4.03}], "agreement": {"margin": 0.1, "all methods": {"on_each_member's_sign": {"agree": 3, "disagree": 0}, "on_each_pair's_order": {"agree": 3, "disagree": 0}}, "TASK against r²SCAN": {"on_each_member's_sign": {"agree": 3, "disagree": 0}, "on_each_pair's_order": {"agree": 3, "disagree": 0}, "mean_difference": 0.907, "mean_absolute_difference_as_percent_of_the_mean_size": 79.3, "mean_absolute_difference_in_changes_between_members_as_percent_of_their_mean_size": 15.6}, "HSE06 against r²SCAN": {"on_each_member's_sign": {"agree": 3, "disagree": 0}, "on_each_pair's_order": {"agree": 3, "disagree": 0}, "mean_difference": 0.97, "mean_absolute_difference_as_percent_of_the_mean_size": 84.8, "mean_absolute_difference_in_changes_between_members_as_percent_of_their_mean_size": 13.3}, "HISS against r²SCAN": {"on_each_member's_sign": {"agree": 3, "disagree": 0}, "on_each_pair's_order": {"agree": 3, "disagree": 0}, "mean_difference": 1.92, "mean_absolute_difference_as_percent_of_the_mean_size": 167.6, "mean_absolute_difference_in_changes_between_members_as_percent_of_their_mean_size": 17.8}, "DD-PBE0 against r²SCAN": {"on_each_member's_sign": {"agree": 3, "disagree": 0}, "on_each_pair's_order": {"agree": 3, "disagree": 0}, "mean_difference": 1.71, "mean_absolute_difference_as_percent_of_the_mean_size": 149.3, "mean_absolute_difference_in_changes_between_members_as_percent_of_their_mean_size": 93.3}, "DD-RSH-CAM against r²SCAN": {"on_each_member's_sign": {"agree": 3, "disagree": 0}, "on_each_pair's_order": {"agree": 3, "disagree": 0}, "mean_difference": 2.42, "mean_absolute_difference_as_percent_of_the_mean_size": 211.4, "mean_absolute_difference_in_changes_between_members_as_percent_of_their_mean_size": 100.0}}}, {"quantity": "valence edge against a reference at the O atoms, in eV", "methods_and_checks": ["Plane-wave PAW calculations in the DFT code, on periodic amorphous cells of 52 to 72 metal atoms, which a learned potential quenched and r²SCAN relaxed. The other methods are single points there, and the nuclei are at rest. DD-PBE0 has 1/ε∞ of exact exchange, and HISS is a double range-separated hybrid. DD-RSH-CAM has Thomas and Fermi's range here, counting any filled outer d shells, which isn't fitted to ε(q) as the published method's is. Each value is from six cells, which the methods share, so they can agree on a difference that is only the cells' scatter. Cells that began to crystallise, or that formed an O–O or metal–metal bond, were dropped, and r²SCAN aged the rest by keeping the lower forms that passing defects set off. Real films are sputtered or grown, and not quenched. An edge's zero is the electrostatic potential within 0.5 Å of the O nuclei, less the free atom's, as a mean. It depends on the PAW datasets, so only changes between films in one method mean anything. Those aren't band offsets, since the zero moves with O's neighbours, as a core level does. Before any ageing, eight cells of InGaZnO₄ that were three times as large had mean gaps at Γ 11 ± 4% narrower in r²SCAN and 7 ± 2% in HSE06 than eight of 168 atoms (with standard errors). So the gap isn't converged in size, probably since a larger cell holds a deeper tail state."], "members": [{"member": "In₂O₃, in cells of 150 atoms, cooled at 30 K/ps", "note": "r²SCAN's standard error over 6 cells is 0.04. The two DD hybrids take 1/ε∞ = 0.238.", "r²SCAN": -10.43, "TASK": -10.97, "HSE06": -11.13, "HISS": -12.18, "DD-PBE0": -11.46, "DD-RSH-CAM": -12.19}, {"member": "In:Si = 14:1, in cells of 152 atoms, cooled at 30 K/ps", "note": "r²SCAN's standard error over 6 cells is 0.04. The two DD hybrids take 1/ε∞ = 0.252.", "r²SCAN": -10.4, "TASK": -10.95, "HSE06": -11.14, "HISS": -12.19, "DD-PBE0": -11.56, "DD-RSH-CAM": -12.31}, {"member": "In:Si = 5:1, in cells of 155 atoms, cooled at 30 K/ps", "note": "r²SCAN's standard error over 6 cells is 0.04. The two DD hybrids take 1/ε∞ = 0.274.", "r²SCAN": -10.33, "TASK": -10.85, "HSE06": -11.07, "HISS": -12.11, "DD-PBE0": -11.65, "DD-RSH-CAM": -12.39}], "agreement": {"margin": 0.09, "all methods": {"on_each_member's_sign": {"agree": 3, "disagree": 0}, "on_each_pair's_order": {"agree": 0, "disagree": 1, "too_close_to_tell": 2}}, "TASK against r²SCAN": {"on_each_member's_sign": {"agree": 3, "disagree": 0}, "on_each_pair's_order": {"agree": 1, "disagree": 0, "too_close_to_tell": 2}, "mean_difference": -0.537, "mean_absolute_difference_as_percent_of_the_mean_size": 5.2, "mean_absolute_difference_in_changes_between_members_as_percent_of_their_mean_size": null}, "HSE06 against r²SCAN": {"on_each_member's_sign": {"agree": 3, "disagree": 0}, "on_each_pair's_order": {"agree": 0, "disagree": 0, "too_close_to_tell": 3}, "mean_difference": -0.727, "mean_absolute_difference_as_percent_of_the_mean_size": 7.0, "mean_absolute_difference_in_changes_between_members_as_percent_of_their_mean_size": null}, "HISS against r²SCAN": {"on_each_member's_sign": {"agree": 3, "disagree": 0}, "on_each_pair's_order": {"agree": 0, "disagree": 0, "too_close_to_tell": 3}, "mean_difference": -1.77, "mean_absolute_difference_as_percent_of_the_mean_size": 17.1, "mean_absolute_difference_in_changes_between_members_as_percent_of_their_mean_size": null}, "DD-PBE0 against r²SCAN": {"on_each_member's_sign": {"agree": 3, "disagree": 0}, "on_each_pair's_order": {"agree": 0, "disagree": 1, "too_close_to_tell": 2}, "mean_difference": -1.17, "mean_absolute_difference_as_percent_of_the_mean_size": 11.3, "mean_absolute_difference_in_changes_between_members_as_percent_of_their_mean_size": null}, "DD-RSH-CAM against r²SCAN": {"on_each_member's_sign": {"agree": 3, "disagree": 0}, "on_each_pair's_order": {"agree": 0, "disagree": 1, "too_close_to_tell": 2}, "mean_difference": -1.91, "mean_absolute_difference_as_percent_of_the_mean_size": 18.4, "mean_absolute_difference_in_changes_between_members_as_percent_of_their_mean_size": null}}}, {"quantity": "conduction edge against a reference at the O atoms, in eV", "methods_and_checks": ["Plane-wave PAW calculations in the DFT code, on periodic amorphous cells of 52 to 72 metal atoms, which a learned potential quenched and r²SCAN relaxed. The other methods are single points there, and the nuclei are at rest. DD-PBE0 has 1/ε∞ of exact exchange, and HISS is a double range-separated hybrid. DD-RSH-CAM has Thomas and Fermi's range here, counting any filled outer d shells, which isn't fitted to ε(q) as the published method's is. Each value is from six cells, which the methods share, so they can agree on a difference that is only the cells' scatter. Cells that began to crystallise, or that formed an O–O or metal–metal bond, were dropped, and r²SCAN aged the rest by keeping the lower forms that passing defects set off. Real films are sputtered or grown, and not quenched. An edge's zero is the electrostatic potential within 0.5 Å of the O nuclei, less the free atom's, as a mean. It depends on the PAW datasets, so only changes between films in one method mean anything. Those aren't band offsets, since the zero moves with O's neighbours, as a core level does."], "members": [{"member": "In₂O₃, in cells of 150 atoms, cooled at 30 K/ps", "note": "r²SCAN's standard error over 6 cells is 0.008. The two DD hybrids take 1/ε∞ = 0.238.", "r²SCAN": -9.5, "TASK": -9.16, "HSE06": -9.27, "HISS": -9.38, "DD-PBE0": -9.02, "DD-RSH-CAM": -9.05}, {"member": "In:Si = 14:1, in cells of 152 atoms, cooled at 30 K/ps", "note": "r²SCAN's standard error over 6 cells is 0.01. The two DD hybrids take 1/ε∞ = 0.252.", "r²SCAN": -9.28, "TASK": -8.92, "HSE06": -9.04, "HISS": -9.14, "DD-PBE0": -8.76, "DD-RSH-CAM": -8.79}, {"member": "In:Si = 5:1, in cells of 155 atoms, cooled at 30 K/ps", "note": "r²SCAN's standard error over 6 cells is 0.009. The two DD hybrids take 1/ε∞ = 0.274.", "r²SCAN": -8.95, "TASK": -8.53, "HSE06": -8.68, "HISS": -8.78, "DD-PBE0": -8.34, "DD-RSH-CAM": -8.37}], "agreement": {"margin": 0.03, "all methods": {"on_each_member's_sign": {"agree": 3, "disagree": 0}, "on_each_pair's_order": {"agree": 3, "disagree": 0}}, "TASK against r²SCAN": {"on_each_member's_sign": {"agree": 3, "disagree": 0}, "on_each_pair's_order": {"agree": 3, "disagree": 0}, "mean_difference": 0.373, "mean_absolute_difference_as_percent_of_the_mean_size": 4.0, "mean_absolute_difference_in_changes_between_members_as_percent_of_their_mean_size": 14.5}, "HSE06 against r²SCAN": {"on_each_member's_sign": {"agree": 3, "disagree": 0}, "on_each_pair's_order": {"agree": 3, "disagree": 0}, "mean_difference": 0.247, "mean_absolute_difference_as_percent_of_the_mean_size": 2.7, "mean_absolute_difference_in_changes_between_members_as_percent_of_their_mean_size": 7.3}, "HISS against r²SCAN": {"on_each_member's_sign": {"agree": 3, "disagree": 0}, "on_each_pair's_order": {"agree": 3, "disagree": 0}, "mean_difference": 0.143, "mean_absolute_difference_as_percent_of_the_mean_size": 1.6, "mean_absolute_difference_in_changes_between_members_as_percent_of_their_mean_size": 9.1}, "DD-PBE0 against r²SCAN": {"on_each_member's_sign": {"agree": 3, "disagree": 0}, "on_each_pair's_order": {"agree": 3, "disagree": 0}, "mean_difference": 0.537, "mean_absolute_difference_as_percent_of_the_mean_size": 5.8, "mean_absolute_difference_in_changes_between_members_as_percent_of_their_mean_size": 23.6}, "DD-RSH-CAM against r²SCAN": {"on_each_member's_sign": {"agree": 3, "disagree": 0}, "on_each_pair's_order": {"agree": 3, "disagree": 0}, "mean_difference": 0.507, "mean_absolute_difference_as_percent_of_the_mean_size": 5.5, "mean_absolute_difference_in_changes_between_members_as_percent_of_their_mean_size": 23.6}}}, {"quantity": "electron's effective mass, in m₀", "methods_and_checks": ["Plane-wave PAW calculations in the DFT code, on periodic amorphous cells of 52 to 72 metal atoms, which a learned potential quenched and r²SCAN relaxed. The other methods are single points there, and the nuclei are at rest. Each value is from six cells, which the methods share, so they can agree on a difference that is only the cells' scatter. Cells that began to crystallise, or that formed an O–O or metal–metal bond, were dropped, and r²SCAN aged the rest by keeping the lower forms that passing defects set off. Real films are sputtered or grown, and not quenched. The mass is the mean of three at the conduction band's minimum, with no carriers."], "members": [{"member": "In₂O₃, in cells of 150 atoms, cooled at 30 K/ps", "note": "r²SCAN's standard error over 6 cells is 0.002.", "r²SCAN": 0.179, "TASK": 0.226, "HSE06": 0.202}, {"member": "In:Si = 14:1, in cells of 152 atoms, cooled at 30 K/ps", "note": "r²SCAN's standard error over 6 cells is 0.001.", "r²SCAN": 0.203, "TASK": 0.252, "HSE06": 0.224}, {"member": "In:Si = 5:1, in cells of 155 atoms, cooled at 30 K/ps", "note": "r²SCAN's standard error over 6 cells is 0.003.", "r²SCAN": 0.248, "TASK": 0.298, "HSE06": 0.264}], "agreement": {"margin": 0.004, "all methods": {"on_each_member's_sign": {"agree": 3, "disagree": 0}, "on_each_pair's_order": {"agree": 3, "disagree": 0}}, "TASK against r²SCAN": {"on_each_member's_sign": {"agree": 3, "disagree": 0}, "on_each_pair's_order": {"agree": 3, "disagree": 0}, "mean_difference": 0.0487, "mean_absolute_difference_as_percent_of_the_mean_size": 23.2, "mean_absolute_difference_in_changes_between_members_as_percent_of_their_mean_size": 4.3}, "HSE06 against r²SCAN": {"on_each_member's_sign": {"agree": 3, "disagree": 0}, "on_each_pair's_order": {"agree": 3, "disagree": 0}, "mean_difference": 0.02, "mean_absolute_difference_as_percent_of_the_mean_size": 9.5, "mean_absolute_difference_in_changes_between_members_as_percent_of_their_mean_size": 10.1}}}, {"quantity": "optical permittivity ε∞", "methods_and_checks": ["Plane-wave PAW calculations in the DFT code, on periodic amorphous cells of 52 to 72 metal atoms, which a learned potential quenched and r²SCAN relaxed. The other methods are single points there, and the nuclei are at rest. Each value is from six cells, which the methods share, so they can agree on a difference that is only the cells' scatter. Cells that began to crystallise, or that formed an O–O or metal–metal bond, were dropped, and r²SCAN aged the rest by keeping the lower forms that passing defects set off. Real films are sputtered or grown, and not quenched. DD-PBE0's share of exact exchange is here 1.11 over r²SCAN's ε∞ of the cell. Its field is here at one k-point, in place of a 2×2×2 mesh, which lowered its ε∞ by 1% in a cell of InGaZnO₄."], "members": [{"member": "In₂O₃, in cells of 150 atoms, cooled at 30 K/ps", "note": "r²SCAN's standard error over 6 cells is 0.02.", "r²SCAN": 4.65, "DD-PBE0": 4.2}, {"member": "In:Si = 14:1, in cells of 152 atoms, cooled at 30 K/ps", "note": "r²SCAN's standard error over 6 cells is 0.01.", "r²SCAN": 4.4, "DD-PBE0": 3.97}, {"member": "In:Si = 5:1, in cells of 155 atoms, cooled at 30 K/ps", "note": "r²SCAN's standard error over 6 cells is 0.03.", "r²SCAN": 4.03, "DD-PBE0": 3.65}], "agreement": {"margin": 0.05, "DD-PBE0 against r²SCAN": {"on_each_member's_sign": {"agree": 3, "disagree": 0}, "on_each_pair's_order": {"agree": 3, "disagree": 0}, "mean_difference": -0.42, "mean_absolute_difference_as_percent_of_the_mean_size": 9.6, "mean_absolute_difference_in_changes_between_members_as_percent_of_their_mean_size": 11.3}}}, {"quantity": "ions' part of the static permittivity", "methods_and_checks": ["Plane-wave PAW calculations in the DFT code, on periodic amorphous cells of 52 to 72 metal atoms, which a learned potential quenched and r²SCAN relaxed. The other methods are single points there, and the nuclei are at rest. Each value is from six cells, which the methods share, so they can agree on a difference that is only the cells' scatter. Cells that began to crystallise, or that formed an O–O or metal–metal bond, were dropped, and r²SCAN aged the rest by keeping the lower forms that passing defects set off. Real films are sputtered or grown, and not quenched. The ions' part is harmonic and at fixed strain, and one soft mode can raise it greatly, so a film's is its cells' median."], "members": [{"member": "In₂O₃, in cells of 150 atoms, cooled at 30 K/ps", "note": "r²SCAN's standard error over 6 cells is 0.5.", "r²SCAN": 12.4}, {"member": "In:Si = 14:1, in cells of 152 atoms, cooled at 30 K/ps", "note": "r²SCAN's standard error over 6 cells is 0.5.", "r²SCAN": 11.2}, {"member": "In:Si = 5:1, in cells of 155 atoms, cooled at 30 K/ps", "note": "r²SCAN's standard error over 6 cells is 0.8.", "r²SCAN": 10.0}]}, {"quantity": "density, in g/cm³", "methods_and_checks": ["Plane-wave PAW calculations in the DFT code, on periodic amorphous cells of 52 to 72 metal atoms, which a learned potential quenched and r²SCAN relaxed. The other methods are single points there, and the nuclei are at rest. Each value is from six cells, which the methods share, so they can agree on a difference that is only the cells' scatter. Cells that began to crystallise, or that formed an O–O or metal–metal bond, were dropped, and r²SCAN aged the rest by keeping the lower forms that passing defects set off. Real films are sputtered or grown, and not quenched. Measured amorphous oxides with Sn, Si or Mg were compared with the nearest of our films, or with a mean of two. Films with W, Al, Hf or any other added cation weren't checked, nor were any masses, edges or permittivities. Four densities, of In–Si and In–Sn oxides, were 7.2% off in r²SCAN (root mean square), and their changes by 60% of the measured ones, which misses our bars of 5 and 50%. In–Si's three were 5 to 9% too high and In–Sn's 4% too low, but they were measured in different ways. With no bar set, ours were 16 and 21% denser than an ALD Sn–Zn oxide and SnO₂ from solution."], "members": [{"member": "In₂O₃, in cells of 150 atoms, cooled at 30 K/ps", "note": "r²SCAN's standard error over 6 cells is 0.03. Its cells' Bragg strength, a measure of order that is about 1 in a crystal, and lower in a glass's larger cells, is 0.27.", "r²SCAN": 7.01}, {"member": "In:Si = 14:1, in cells of 152 atoms, cooled at 30 K/ps", "note": "r²SCAN's standard error over 6 cells is 0.03. Its cells' Bragg strength, a measure of order that is about 1 in a crystal, and lower in a glass's larger cells, is 0.21.", "r²SCAN": 6.66}, {"member": "In:Si = 5:1, in cells of 155 atoms, cooled at 30 K/ps", "note": "r²SCAN's standard error over 6 cells is 0.05. Its cells' Bragg strength, a measure of order that is about 1 in a crystal, and lower in a glass's larger cells, is 0.19.", "r²SCAN": 6.14}]}, {"quantity": "mean In–O bond, in Å", "methods_and_checks": ["Plane-wave PAW calculations in the DFT code, on periodic amorphous cells of 52 to 72 metal atoms, which a learned potential quenched and r²SCAN relaxed. The other methods are single points there, and the nuclei are at rest. Each value is from six cells, which the methods share, so they can agree on a difference that is only the cells' scatter. Cells that began to crystallise, or that formed an O–O or metal–metal bond, were dropped, and r²SCAN aged the rest by keeping the lower forms that passing defects set off. Real films are sputtered or grown, and not quenched. A metal atom is bonded to each O within 2.65 Å for In, 2.4 Å for Ga, 2.35 Å for Al, 2.7 Å for Sc, 2.95 Å for Y, 3.2 Å for La, 2.15 Å for Si, 2.35 Å for Ge, 2.6 Å for Sn, 2.55 Å for Ti, 2.8 Å for Zr, 2.75 Å for Hf, 2.55 Å for Sb, 2.65 Å for Nb, 2.6 Å for Ta, 2.55 Å for W, 2.65 Å for Mg and 2.5 Å for Zn."], "members": [{"member": "In₂O₃, in cells of 150 atoms, cooled at 30 K/ps", "note": "r²SCAN's standard error over 6 cells is 0.002.", "r²SCAN": 2.19}, {"member": "In:Si = 14:1, in cells of 152 atoms, cooled at 30 K/ps", "note": "r²SCAN's standard error over 6 cells is 0.002.", "r²SCAN": 2.189}, {"member": "In:Si = 5:1, in cells of 155 atoms, cooled at 30 K/ps", "note": "r²SCAN's standard error over 6 cells is 0.003.", "r²SCAN": 2.187}]}, {"quantity": "mean number of bonds of In", "methods_and_checks": ["Plane-wave PAW calculations in the DFT code, on periodic amorphous cells of 52 to 72 metal atoms, which a learned potential quenched and r²SCAN relaxed. The other methods are single points there, and the nuclei are at rest. Each value is from six cells, which the methods share, so they can agree on a difference that is only the cells' scatter. Cells that began to crystallise, or that formed an O–O or metal–metal bond, were dropped, and r²SCAN aged the rest by keeping the lower forms that passing defects set off. Real films are sputtered or grown, and not quenched. A metal atom is bonded to each O within 2.65 Å for In, 2.4 Å for Ga, 2.35 Å for Al, 2.7 Å for Sc, 2.95 Å for Y, 3.2 Å for La, 2.15 Å for Si, 2.35 Å for Ge, 2.6 Å for Sn, 2.55 Å for Ti, 2.8 Å for Zr, 2.75 Å for Hf, 2.55 Å for Sb, 2.65 Å for Nb, 2.6 Å for Ta, 2.55 Å for W, 2.65 Å for Mg and 2.5 Å for Zn."], "members": [{"member": "In₂O₃, in cells of 150 atoms, cooled at 30 K/ps", "note": "r²SCAN's standard error over 6 cells is 0.02.", "r²SCAN": 5.65}, {"member": "In:Si = 14:1, in cells of 152 atoms, cooled at 30 K/ps", "note": "r²SCAN's standard error over 6 cells is 0.03.", "r²SCAN": 5.62}, {"member": "In:Si = 5:1, in cells of 155 atoms, cooled at 30 K/ps", "note": "r²SCAN's standard error over 6 cells is 0.04.", "r²SCAN": 5.58}]}, {"quantity": "mean number of bonds of O", "methods_and_checks": ["Plane-wave PAW calculations in the DFT code, on periodic amorphous cells of 52 to 72 metal atoms, which a learned potential quenched and r²SCAN relaxed. The other methods are single points there, and the nuclei are at rest. Each value is from six cells, which the methods share, so they can agree on a difference that is only the cells' scatter. Cells that began to crystallise, or that formed an O–O or metal–metal bond, were dropped, and r²SCAN aged the rest by keeping the lower forms that passing defects set off. Real films are sputtered or grown, and not quenched. A metal atom is bonded to each O within 2.65 Å for In, 2.4 Å for Ga, 2.35 Å for Al, 2.7 Å for Sc, 2.95 Å for Y, 3.2 Å for La, 2.15 Å for Si, 2.35 Å for Ge, 2.6 Å for Sn, 2.55 Å for Ti, 2.8 Å for Zr, 2.75 Å for Hf, 2.55 Å for Sb, 2.65 Å for Nb, 2.6 Å for Ta, 2.55 Å for W, 2.65 Å for Mg and 2.5 Å for Zn."], "members": [{"member": "In₂O₃, in cells of 150 atoms, cooled at 30 K/ps", "note": "r²SCAN's standard error over 6 cells is 0.01.", "r²SCAN": 3.77}, {"member": "In:Si = 14:1, in cells of 152 atoms, cooled at 30 K/ps", "note": "r²SCAN's standard error over 6 cells is 0.02.", "r²SCAN": 3.6}, {"member": "In:Si = 5:1, in cells of 155 atoms, cooled at 30 K/ps", "note": "r²SCAN's standard error over 6 cells is 0.02.", "r²SCAN": 3.36}]}, {"quantity": "mean Si–O bond, in Å", "methods_and_checks": ["Plane-wave PAW calculations in the DFT code, on periodic amorphous cells of 52 to 72 metal atoms, which a learned potential quenched and r²SCAN relaxed. The other methods are single points there, and the nuclei are at rest. Each value is from six cells, which the methods share, so they can agree on a difference that is only the cells' scatter. Cells that began to crystallise, or that formed an O–O or metal–metal bond, were dropped, and r²SCAN aged the rest by keeping the lower forms that passing defects set off. Real films are sputtered or grown, and not quenched. A metal atom is bonded to each O within 2.65 Å for In, 2.4 Å for Ga, 2.35 Å for Al, 2.7 Å for Sc, 2.95 Å for Y, 3.2 Å for La, 2.15 Å for Si, 2.35 Å for Ge, 2.6 Å for Sn, 2.55 Å for Ti, 2.8 Å for Zr, 2.75 Å for Hf, 2.55 Å for Sb, 2.65 Å for Nb, 2.6 Å for Ta, 2.55 Å for W, 2.65 Å for Mg and 2.5 Å for Zn."], "members": [{"member": "In:Si = 14:1, in cells of 152 atoms, cooled at 30 K/ps", "note": "r²SCAN's standard error over 6 cells is 0.007.", "r²SCAN": 1.643}, {"member": "In:Si = 5:1, in cells of 155 atoms, cooled at 30 K/ps", "note": "r²SCAN's standard error over 6 cells is 0.0005.", "r²SCAN": 1.632}]}, {"quantity": "mean number of bonds of Si", "methods_and_checks": ["Plane-wave PAW calculations in the DFT code, on periodic amorphous cells of 52 to 72 metal atoms, which a learned potential quenched and r²SCAN relaxed. The other methods are single points there, and the nuclei are at rest. Each value is from six cells, which the methods share, so they can agree on a difference that is only the cells' scatter. Cells that began to crystallise, or that formed an O–O or metal–metal bond, were dropped, and r²SCAN aged the rest by keeping the lower forms that passing defects set off. Real films are sputtered or grown, and not quenched. A metal atom is bonded to each O within 2.65 Å for In, 2.4 Å for Ga, 2.35 Å for Al, 2.7 Å for Sc, 2.95 Å for Y, 3.2 Å for La, 2.15 Å for Si, 2.35 Å for Ge, 2.6 Å for Sn, 2.55 Å for Ti, 2.8 Å for Zr, 2.75 Å for Hf, 2.55 Å for Sb, 2.65 Å for Nb, 2.6 Å for Ta, 2.55 Å for W, 2.65 Å for Mg and 2.5 Å for Zn."], "members": [{"member": "In:Si = 14:1, in cells of 152 atoms, cooled at 30 K/ps", "note": "r²SCAN's standard error over 6 cells is 0.05.", "r²SCAN": 4.08}, {"member": "In:Si = 5:1, in cells of 155 atoms, cooled at 30 K/ps", "note": "r²SCAN's standard error over 6 cells is 0.", "r²SCAN": 4.0}]}]}